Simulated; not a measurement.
{"formula": "CoV3S6", "space_group": "P6_322", "property": "Bader charges", "method": {"name": "r²SCAN, with Bader's analysis of the density", "program": "our DFT code", "known_error": "In our tests on over 100 crystals, our DFT code's and VASP's mean charges of an element differed by 0.01 e in the median, and by about 0.3 e at most, in perchlorates, where our DFT code's match a calculation with all the electrons."}, "notes": ["A Bader charge is not an oxidation state: in a salt it's usually smaller, and in an alloy it also counts how the atoms share the space.", "Our own script averages the atoms' charges, and gives any maximum of the density on a bond between two like atoms of a non-metal or metalloid to those atoms.", "Electrons between the atoms, as in an electride, count as an atom's unless the density has a maximum there.", "The remaining notes are on the crystal's structure and ground state.", "Without a U, r²SCAN can turn an insulating sulfide or selenide with moments into a metal, as r²SCAN did GaV₄S₈ in our tests, though most such metals had no gap in HSE06 either.", "r²SCAN can give a metal moments that are too large, or that the real one lacks, and can choose the wrong order."], "caution": "The crystal's structure or ground state is in some doubt; see the notes after the results.", "structure": {"cell": {"a": 5.555, "c": 11.733}, "sites": [["Co", "2c", "1/3", "2/3", 0.25], ["V", "2a", 0, 0, 0], ["V", "4f", "1/3", "2/3", 0.5023], ["S", "12i", -0.0015, 0.3324, 0.624]], "relaxed_in": "r²SCAN", "starting_structure": "a guess, made by putting other elements into another crystal's structure, and relaxing or resizing it with learned potentials"}, "values": {"mean_charges_e": {"Co": 0.89, "V": 1.45, "S": -0.87}, "mean_basin_volumes_Å3": {"Co": 10.0, "V": 9.1, "S": 19.9}}, "ground_state": {"method": "r²SCAN", "program": "our DFT code", "energy_above_hull_meV_per_atom": 47, "magnetic_order": "antiferromagnetic"}, "notes_on_the_results": {"notes": ["The remaining notes are on the crystal's structure and ground state.", "In its magnetic order, a distortion shifts atoms by up to 0.01 Å, which is averaged out in the structure that is given."]}, "run_times": {"this_property": ["Our DFT code, r²SCAN single point with Bader charges (40 atoms, 250 k-points, spin-polarised): 11 min on 16 vCPUs (AMD EPYC)."]}}